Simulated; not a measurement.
{"formula": "Fr2TlLuF6", "space_group": "Fm-3m", "property": "electric field gradients and quadrupole couplings", "method": {"name": "r²SCAN", "program": "dft", "known_error": "In our tests on 74 crystals, 83 quadrupole couplings of various elements lay typically 10% from the measured ones, and within 25% four times in five, though small ones can be far off."}, "notes": ["The gradients are for atoms at rest. Vzz is the tensor's principal value of largest size.", "Spin–orbit coupling is left out, which can move the gradients at and beside Tl and Lu. In our tests it moved some heavy elements' by next to nothing, and Bi's in Bi₂Se₃ by over half.", "The remaining notes are on the crystal's structure and ground state.", "Nearly all the compounds of Fr from which the hull is built are copies of like elements' compounds, so a missing competing phase is likelier than usual.", "Without spin–orbit coupling, the gap in r²SCAN of a halide of Tl or Pb is typically about 10% too narrow.", "With spin–orbit coupling a gap in r²SCAN is usually too narrow, so it needn't be nearer the real one than the gap without."], "structure": {"cell": {"a": 9.627}, "sites": [["Fr", "8c", 0.25, 0.25, 0.25], ["Tl", "4a", 0, 0, 0], ["Lu", "4b", 0.5, 0.5, 0.5], ["F", "24e", 0.2789, 0, 0]], "relaxed_in": "r²SCAN", "starting_structure": "a guess, made by putting other elements into another crystal's structure, with its cell estimated from like compounds, by learned potentials and a fit to DFT's volumes"}, "values": {"sites": {"Fr": {"Vzz_1e21_V_per_m2": 0.0}, "Tl": {"Vzz_1e21_V_per_m2": 0.0}, "Lu": {"Vzz_1e21_V_per_m2": 0.0}, "F": {"Vzz_1e21_V_per_m2": 1.61, "asymmetry": 0.0, "Vzz_axis": "along ⟨100⟩ (towards a neighbouring Lu)"}}}, "ground_state": {"method": "r²SCAN", "program": "dft", "energy_above_hull_meV_per_atom": 0, "magnetic_order": "none"}, "notes_on_the_results": {"notes": ["Among the atoms of F, Vzz lies along 3 different directions.", "By Löwdin's projections, F's p orbital along the axis of Vzz holds 1.86 electrons, and the two across it 1.91 each on average. These counts move charge from anions to cations, so they compare only between sites with like neighbours, and to about 0.03 electron. In our tests an imbalance of under 0.2 electron followed the gradient poorly."]}, "run_times": {"this_property": ["r²SCAN single point with electric field gradients (10 atoms, 6×6×6 k-mesh): 23 s on 4 vCPUs (Intel Xeon).", "r²SCAN single point (10 atoms, 6×6×6 k-mesh): 27 s on 4 vCPUs (Intel Xeon).", "Together these used 3.3 vCPU-minutes."]}}